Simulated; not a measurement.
{"formula": "RhGa4Al", "space_group": "I4/mcm", "property": "Bader charges", "method": {"name": "r²SCAN, with Bader's analysis of the density", "program": "our DFT code", "known_error": "In our tests on over 100 crystals, our DFT code's and VASP's mean charges of an element differed by 0.01 e in the median, and by about 0.3 e at most, in perchlorates, where our DFT code's match a calculation with all the electrons."}, "notes": ["A Bader charge is not an oxidation state: in a salt it's usually smaller, and in an alloy it also counts how the atoms share the space.", "Our own script averages the atoms' charges, and gives any maximum of the density on a bond between two like atoms of a non-metal or metalloid to those atoms.", "Electrons between the atoms, as in an electride, count as an atom's unless the density has a maximum there."], "structure": {"cell": {"a": 6.41, "c": 9.614}, "sites": [["Rh", "4a", 0, 0, 0.25], ["Ga", "16l", 0.1502, 0.6502, 0.1418], ["Al", "4c", 0, 0, 0]], "relaxed_in": "r²SCAN", "starting_structure": "a guess, made by putting other elements into another crystal's structure, and relaxing or resizing it with learned potentials"}, "values": {"mean_charges_e": {"Rh": -1.93, "Ga": 0.06, "Al": 1.7}, "mean_basin_volumes_Å3": {"Rh": 22.2, "Ga": 17.1, "Al": 8.2}}, "ground_state": {"method": "r²SCAN", "program": "our DFT code", "energy_above_hull_meV_per_atom": 27, "magnetic_order": "none"}, "run_times": {"this_property": ["Our DFT code, r²SCAN single point with Bader charges (12 atoms, 432 k-points): 54 s on 4 vCPUs (AMD EPYC)."]}}